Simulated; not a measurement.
{"formula": "LaPdPt4", "space_group": "P-6m2", "property": "plasma frequency and Fermi velocity", "method": {"name": "r²SCAN", "program": "The DFT code and BoltzTraP2 26.3.1", "known_error": "In our tests on 28 metals, its plasma frequencies missed the measured ones by 13% in the median and were mostly too high, most of all in the magnets Fe and FeSn, at 1.7 and 2.6 times the measured."}, "notes": ["BoltzTraP2 interpolated the bands from 363 irreducible k-points. The sums over the Fermi surface are at 300 K, without spin–orbit coupling. The plasma frequency is Drude's, unscreened. All electrons are taken to have one mean free path λ, which isn't calculated. Correlations that make electrons heavier are left out."], "values": {"plasma_frequency_eV": 4.43, "rms_fermi_velocity_1e5_m_per_s": 4.73, "resistivity_times_mean_free_path_1e-16_ohm_m2": 12.5, "lowest_plasma_frequency_eV": 3.97, "highest_plasma_frequency_eV": 5.22, "resistivity_times_mean_free_path_along_best_axis_1e-16_ohm_m2": 8.52, "resistivity_times_mean_free_path_along_worst_axis_1e-16_ohm_m2": 16.3}, "structure": {"cell": {"a": 5.393, "c": 4.427}, "sites": [["La", "1a", 0, 0, 0], ["Pd", "1c", "1/3", "2/3", 0], ["Pt", "1e", "2/3", "1/3", 0], ["Pt", "3k", 0.4996, 0.5004, 0.5]], "relaxed_in": "r²SCAN", "starting_structure": "a guess, made by putting other elements into another crystal's structure, and relaxing or resizing it with learned potentials"}, "ground_state": {"method": "r²SCAN", "program": "dft", "energy_above_hull_meV_per_atom": 0, "magnetic_order": "none"}, "notes_on_the_results": {"notes": ["The plasma frequency is 3.97 eV in the ab plane and 5.22 along c, with a root mean square of 4.43. On their own k-mesh, these sums have 0.62 states per eV and atom at the Fermi level.", "The resistivity times λ is 16.3 × 10⁻¹⁶ Ω m² in the ab plane and 8.52 along c, with a harmonic mean of 12.5."]}, "run_times": {"this_property": ["r²SCAN single point with band energies, 2 runs (6 atoms, 576 k-points): 17 s (bands at 72 k-points) and 22 s (bands at 152 k-points) on 4 vCPUs (AMD EPYC).", "r²SCAN single point with band energies, 3 runs (6 atoms, 576 k-points): from 9 s (bands at 363 k-points) to 16 s (bands at 320 k-points) on 16 vCPUs (AMD EPYC), summing to 39 s.", "BoltzTraP2, band interpolation and Boltzmann transport, 3 runs (6 atoms, 5 bands): from 7 s (152 irreducible k-points) to 8 s (363 irreducible k-points) on 4 vCPUs (Intel Xeon), summing to 23 s.", "Together these used 15 vCPU-minutes."]}}